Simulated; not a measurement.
{"property": "nucleation of a metal on a surface: a small cluster, flat against heaped", "metal": "Al", "atoms": 5, "substrate": "Rh(111)", "series": ["Al clusters on Rh(111), by the number of atoms", "Clusters of 5 atoms on Rh(111), by the metal", "Clusters of 5 Al atoms, by the substrate"], "slab": "The slab was cut from the bulk crystal, and its lowest 32 atoms are held. Its cell has 64 atoms.", "method": "Plane-wave PAW DFT, with a dipole correction, a 3×3 k-mesh and 0.15 eV of Gaussian smearing, from which the energies are extrapolated to none. PBEsol (cutoff 420 eV) chose the structures. r²SCAN+rVV10 (450 eV) and RPBE (420 eV) relaxed those again wherever they give a value, with no wider search. Each of these has its own lattice constant. In the DFT code each final energy had a search for lower electronic states with collinear spins, which doesn't try every magnetic order. There is no spin–orbit, zero-point or thermal term, and no vibrations were calculated. The free atom is in each method's lowest state, which needn't be the real atom's.", "search": "The learned potentials PET-MAD-S v1.6.0 and PET-OMat-S v1.0.0 (with D3) relaxed 200 random, grown and altered starts, and any that split or came within 4.3 Å of its periodic image was dropped. PBEsol at 420 eV on a 2×2 k-mesh shifted off Γ began to relax 18 of their low structures, and went on with 6, of which 3 had the full settings. A potential also chose some of the relaxations' steps, but every structure here ends on DFT's own forces (at most 0.06 eV/Å, or 0.08 in the other relaxed methods).", "definitions": "A cluster is heaped if an atom sits on top of others, or stands over 1.2 Å above one and clearly further from the slab, so an upright one counts. Any other is called flat, and can be tilted, puckered or even three-dimensional. Either may be a saddle. One under which a bond of the slab has parted counts apart, as reacted. Reactions, alloying and defects weren't searched for. But for their difference, the energies are of the lower of flat and heaped, and a positive binding is a gain.", "known_errors": "This method missed our own marks against measurements. In r²SCAN+rVV10, dimers' binding on metals had a median error of 47% (0.09 eV; always guessing the measured median gives 34%), too strong in 6 of 14, with the right sign in 10 of 11 changes over 0.1 eV. Lone atoms' binding, nearly all on metals, had a median error of 26% (0.53 eV; always guessing the measured median gives 15%), too strong in 21 of 26, with the right sign in 48 of 62 changes over 0.1 eV. Whether the flat cluster of six is the lower gave the observed wetting in 50 of 59 pairs, and wrongly said 'wets' in 9 and 'does not wet' in 0, while guessing that metals alone are wetted gets 50. No nitride, silica or passivated face was among these. A search of twice the effort from another seed, on 25 random pairs of this sort, ended over 0.1 eV lower for 8 of 129 structures and as much higher for 1 (by at most 1.2 eV, or 11% of that one's binding against free atoms). It found 6 forms that the first hadn't, and missed 3. With a denser mesh (and a metal one layer thicker) or a wider sheet, the binding per atom of 12 clusters of four against free atoms moved by at most 0.09 eV (2%). Heaped less flat moved by at most 0.11 eV (10% of its mean size), but for one case whose new search missed the lowest heap, by 2.0 eV.", "doubts": ["Some of these results are doubtful; see the notes after them."], "energies_eV": {"heaped less flat, for the whole cluster (positive if flat is lower)": {"PBEsol": 2.06, "r²SCAN+rVV10": 2.08, "RPBE": 1.69}, "binding per atom, against lone adatoms": {"PBEsol": 0.18, "r²SCAN+rVV10": 0.17, "RPBE": 0.18}, "binding of the last atom, against a lone adatom": {"PBEsol": 0.32, "r²SCAN+rVV10": 0.29, "RPBE": 0.31}, "energy per atom over the bulk metal": {"PBEsol": -1.13, "r²SCAN+rVV10": -1.18, "RPBE": -0.98}, "binding per atom, against free atoms": {"PBEsol": 4.94, "r²SCAN+rVV10": 4.92, "RPBE": 4.14}, "binding against two clusters, of 3 and 2 atoms": {"PBEsol": 0.37, "r²SCAN+rVV10": 0.36, "RPBE": 0.36}}, "agreement_on_the_sign": {"heaped less flat, for the whole cluster (positive if flat is lower)": "all 3 methods agree", "binding per atom, against lone adatoms": "all 3 methods agree"}, "structures_in_PBEsol": {"surface_cell_ang": [[10.69, 0.0], [5.35, 9.26]], "flat": {"shape": "planar", "raised_atoms": 0, "distances_between_neighbours_ang": [2.75, 2.75, 2.8, 2.8, 2.82, 2.87, 2.87], "each_atom's_nearest_in_the_slab_ang": ["Rh 2.40, Rh 2.47, Rh 2.47", "Rh 2.42, Rh 2.46, Rh 2.54", "Rh 2.46, Rh 2.46, Rh 2.55", "Rh 2.40, Rh 2.47, Rh 2.47", "Rh 2.42, Rh 2.46, Rh 2.54"], "heights_over_the_clean_slab's_highest_atom_but_H_ang": [1.93, 1.96, 2.0, 1.93, 1.96], "largest_move_of_a_slab_atom_but_H_ang": 0.09, "bader_charge_e": 5.55, "atoms'_Hirshfeld_moments_muB": [0.0, 0.0, 0.0, 0.0, 0.0], "moment_of_the_cell_muB": 0.0, "work_function_eV": 4.4, "binding_within_the_cluster_lifted_off_and_frozen_eV": 9.21, "binding_of_that_frozen_cluster_to_the_slab_eV": 15.47, "distance_to_its_periodic_image_ang": 5.2, "atoms_from_its_middle_ang": ["Al 2.22 1.90 -0.03", "Al -1.99 -0.48 0.00", "Al 0.88 -0.51 0.04", "Al -0.53 -2.87 -0.03", "Al -0.58 1.96 0.00"], "nearest_slab_atoms_ang": ["Rh -0.52 -4.38 -1.89", "Rh 3.53 2.64 -1.89", "Rh -3.25 0.33 -1.90", "Rh -1.91 2.65 -1.90", "Rh -1.91 -2.04 -1.90", "Rh 0.81 2.67 -1.89", "Rh 0.86 -2.04 -1.89", "Rh 2.20 0.27 -1.89", "Rh -0.53 0.31 -1.92"]}, "heaped": {"shape": "three-dimensional", "raised_atoms": 1, "distances_between_neighbours_ang": [2.58, 2.59, 2.65, 2.77, 2.93, 2.99, 3.17], "each_atom's_nearest_in_the_slab_ang": ["Rh 2.43, Rh 2.47, Rh 2.55", "Rh 2.36, Rh 2.51, Rh 2.53", "Rh 2.36, Rh 2.53, Rh 2.53", "Rh 2.38, Rh 2.42, Rh 2.47", "Rh 4.01"], "heights_over_the_clean_slab's_highest_atom_but_H_ang": [2.0, 1.96, 1.97, 1.87, 3.9], "largest_move_of_a_slab_atom_but_H_ang": 0.12, "bader_charge_e": 4.44, "atoms'_Hirshfeld_moments_muB": [0.0, 0.0, 0.0, 0.0, 0.0], "moment_of_the_cell_muB": 0.0, "work_function_eV": 4.35, "binding_within_the_cluster_lifted_off_and_frozen_eV": 8.29, "binding_of_that_frozen_cluster_to_the_slab_eV": 14.33, "distance_to_its_periodic_image_ang": 5.0, "atoms_from_its_middle_ang": ["Al 0.95 0.15 -0.34", "Al -2.03 0.35 -0.38", "Al -0.46 -2.41 -0.37", "Al 2.23 2.61 -0.47", "Al -0.69 -0.70 1.56"], "nearest_slab_atoms_ang": ["Rh -3.22 0.97 -2.32", "Rh -0.48 -3.74 -2.32", "Rh 3.59 3.28 -2.30", "Rh 0.79 3.30 -2.29", "Rh 2.22 0.92 -2.27", "Rh 0.89 -1.41 -2.26", "Rh -0.50 0.98 -2.26", "Rh -1.85 -1.39 -2.22"]}}, "lone_adatom": {"binding_against_the_free_atom_eV": {"PBEsol": 4.75, "r²SCAN+rVV10": 4.75, "RPBE": 3.96}, "in_PBEsol": {"each_atom's_nearest_in_the_slab_ang": ["Rh 2.40, Rh 2.40, Rh 2.40"], "heights_over_the_clean_slab's_highest_atom_but_H_ang": [1.8], "largest_move_of_a_slab_atom_but_H_ang": 0.09, "bader_charge_e": 1.24, "atoms'_Hirshfeld_moments_muB": [0.0], "moment_of_the_cell_muB": 0.0, "work_function_eV": 4.85}}, "free_atom's_unpaired_electrons": {"PBEsol": 1.0, "r²SCAN+rVV10": 1.0, "RPBE": 1.0}, "bulk_metal_cohesive_energy_eV": {"PBEsol": 3.81, "r²SCAN+rVV10": 3.74, "RPBE": 3.16}, "clean_slab_in_PBEsol": {"work_function_eV": 5.29}, "other_runs": "Those of the lone adatom, the clean slab and the other references are in this pair's record of two atoms, and each smaller cluster's in its own.", "notes_on_the_results": {"doubts": ["With 4 and 5 Al a learned potential gave a lower structure that came too near its periodic image, such as an endless chain, so a larger cell may hold a lower and longer shape.", "The program questioned the state or energy of the flat cluster of 4 in r²SCAN+rVV10 (lower_energy_magnetic_state), the flat cluster in r²SCAN+rVV10 (unconfirmed_state) and the heaped cluster in r²SCAN+rVV10 (lower_energy_magnetic_state).", "The clean slab is magnetic in r²SCAN+rVV10, which may be an artefact, and the energies there include whatever of that magnetism the metal quenches."]}, "run_times": ["search for a cluster's structures on the learned potential PET-MAD-S v1.6.0 (69 atoms): 521 s on 8 vCPUs (AMD EPYC).", "search for a cluster's structures on the learned potential PET-OMat-S v1.0.0 (69 atoms): 310 s on 8 vCPUs (AMD EPYC).", "PBEsol points of a first look at a cluster (first steps chosen on PET-MAD-S v1.6.0, corrected to them), in the DFT code, 8 runs (69 atoms): 57 to 327 s each on 8 vCPUs (AMD EPYC, AMD EPYC 9755, Intel Xeon).", "PBEsol points of a first look at a cluster (first steps chosen on PET-OMat-S v1.0.0, corrected to them), in the DFT code, 10 runs (69 atoms): 49 to 204 s each on 8 vCPUs (AMD EPYC, AMD EPYC 9755, Intel Xeon).", "PBEsol points that relax a cluster (first steps chosen on PET-MAD-S v1.6.0, corrected to them), in the DFT code, 2 runs (69 atoms): 75 to 83 s each on 8 vCPUs (Intel Xeon).", "PBEsol points that relax a cluster, with the search for lower states (first steps chosen on PET-MAD-S v1.6.0, corrected to them), in the DFT code, 3 runs (69 atoms): 252 to 385 s each on 16 vCPUs (AMD EPYC).", "r²SCAN+rVV10 points that relax a cluster, with the search for lower states (first steps chosen on PET-MAD-S v1.6.0, corrected to them), in the DFT code, 2 runs (69 atoms): 813 to 3,174 s each on 16 vCPUs (AMD EPYC, Intel Xeon).", "RPBE points that relax a cluster, with the search for lower states (first steps chosen on PET-MAD-S v1.6.0, corrected to them), in the DFT code, 2 runs (69 atoms): 409 to 813 s each on 16 vCPUs (AMD EPYC, Intel Xeon).", "PBEsol single points of a cluster lifted off its slab, with the search for lower states, in the DFT code, 2 runs (5 atoms): 52 s each on 8 vCPUs (Intel Xeon)."]}